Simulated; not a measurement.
{"formula": "Rb2PH", "space_group": "Pnma", "property": "effective masses", "method": {"name": "r²SCAN+rVV10 without spin–orbit coupling or phonons, as the bare bands' conductivity masses, averaged over each edge's carriers at 300 K", "program": "The DFT code and BoltzTraP2 26.3.1", "known_error": "We have no test on bands as narrow as its holes', whose masses depend strongly on the functional, and whose real carriers often hop as small polarons, while in our tests the electrons' masses of 12 semiconductors were 8% off HSE06's."}, "notes": ["A carrier's mass is the harmonic mean over directions.", "The distance to the next band is the least at one k-point, among the states within 0.1 eV of the edge.", "Spin–orbit coupling splits a degenerate valence top, and can make the holes' density-of-states mass lighter.", "Coordinates of k are in the reciprocal axes of the conventional cell.", "The remaining notes are on the crystal's structure and ground state.", "The gap in r²SCAN+rVV10 is typically 20 to 30% too narrow, by our tests."], "structure": {"cell": {"a": 11.372, "b": 8.286, "c": 5.634}, "sites": [["Rb", "8d", 0.1239, -0.0013, 0.2343], ["P", "4c", 0.1255, 0.25, 0.7343], ["H", "4c", 0.2139, 0.25, 0.9178]], "relaxed_in": "r²SCAN+rVV10", "starting_structure": "a guess, made by putting other elements into another crystal's structure, and relaxing or resizing it with learned potentials"}, "values": {"electron_mass_mₑ": 0.33, "electron_masses_by_direction_mₑ": {"along b": 0.28, "along c": 0.36, "along a": 0.37}, "electron_density_of_states_mass_mₑ": 0.33, "effective_density_of_conduction_states_at_300_K_per_cm3": 4.7e+18, "conduction_bottom_at": "Γ", "distance_to_the_next_conduction_band_eV": 0.6, "hole_mass_mₑ": 3.7, "hole_masses_by_direction_mₑ": {"along c": 2.5, "along a": 2.6, "along b": 32}, "hole_density_of_states_mass_mₑ": 8.1, "effective_density_of_valence_states_at_300_K_per_cm3": 5.8e+20, "valence_top_at": "zone-boundary point k = (0, 0, 0.5)", "distance_to_the_next_valence_band_eV": 0.0}, "ground_state": {"method": "r²SCAN+rVV10", "program": "dft", "energy_above_hull_meV_per_atom": 0, "magnetic_order": "none"}, "notes_on_the_results": {"notes": ["Two bands meet at the valence top, to within 5 meV."]}, "run_times": {"this_property": ["r²SCAN+rVV10 single point with band energies, 6 runs (16 atoms, 16 k-points): from 6 s (bands at 26 k-points) to 32 s (bands at 320 k-points) on 16 vCPUs, summing to 1.7 min.", "r²SCAN+rVV10 single point with band energies (16 atoms, 16 k-points, bands at 1 k-point): 11 s on 4 vCPUs (Intel Xeon).", "BoltzTraP2, band interpolation and Boltzmann transport (16 atoms, 9 bands, 499 irreducible k-points): 14 s on 4 vCPUs (AMD EPYC).", "Together these used 28 vCPU-minutes."]}}